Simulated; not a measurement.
{"formula": "Ba2AgGe2Si", "space_group": "Fmmm", "property": "orbital make-up of the electronic states", "method": {"name": "r²SCAN, with Löwdin's projections of the states", "program": "our DFT code", "known_error": "In our tests on 61 crystals, our DFT code and VASP agreed within 0.05 eV on a centre and 1 point on a share nine times in ten, but another choice of orbitals often changes a share by 10 to 60% of itself, and typically moves a centre by 0.1 eV, or by 0.3 for an early metal's d and 0.7 for a metal's p."}, "notes": ["Our DFT code projects the states on free atoms' orbitals, made orthogonal by Löwdin's method, and our own script averages over energy, so counts and shares are approximate.", "A shell's centre is the mean energy of the middle 80% of its filled states, over all its element's atoms, and its marks are the means around their 10% and 90% points. Its count includes its share of the bonds, so a formally empty shell has one too.", "Energies are from the Fermi level, and states are counted down to −12 eV, or −17 for Ba 5p, Ge 4s, Ge 4p and Si 3p. A shell may have gaps between its marks, so its centre is a mean and needn't be a level. Weight in a distant band can pull a mark far out, and the centre too.", "Densities of states are of both spins, and are converged to about 5%, except beside narrow peaks and in dips. Those at the Fermi level are averaged over about 0.1 eV, so beside a steep edge they take in its tail.", "The rest of the states lies in shells that aren't named, such as most elements' outer s, or in no orbital, as between the atoms. Most metals' empty p shells aren't projected on, so their neighbours' counts and shares take in part of that weight.", "The empty d shell of Ba is projected on for the shares, and not for the counts.", "The d shell of Ba is wide enough to take in part of the neighbours' states, so its weight at the Fermi level can be too high.", "These states are calculated without spin–orbit coupling, which would split Ba 5p."], "structure": {"cell": {"a": 8.792, "b": 9.928, "c": 15.184}, "sites": [["Ba", "8f", 0.25, 0.25, 0.25], ["Ba", "8h", 0, 0.2483, 0], ["Ag", "8i", 0, 0, 0.3284], ["Ge", "16n", 0.2574, 0, 0.4175], ["Si", "8i", 0, 0, 0.1608]], "relaxed_in": "r²SCAN", "starting_structure": "a guess, made by putting other elements into a known structure and scaling its cell"}, "values": {"filled_shells": {"Ba 5p": {"electrons_per_atom": 6.0, "centre_eV": -13.88, "lower_mark_eV": -14.2, "upper_mark_eV": -13.3}, "Ag 4d": {"electrons_per_atom": 9.8, "centre_eV": -5.35, "lower_mark_eV": -5.9, "upper_mark_eV": -4.7}, "Ge 4s": {"electrons_per_atom": 1.5, "centre_eV": -8.64, "lower_mark_eV": -10.6, "upper_mark_eV": -4.1}, "Ge 4p": {"electrons_per_atom": 3.4, "centre_eV": -2.6, "lower_mark_eV": -7.3, "upper_mark_eV": -0.7}, "Si 3p": {"electrons_per_atom": 3.4, "centre_eV": -2.73, "lower_mark_eV": -7.6, "upper_mark_eV": -0.8}}, "states_at_the_fermi_level_per_eV_per_atom": 0.15, "mean_states_per_eV_per_atom_in_ranges_from_the_fermi_level": {"−1.5 to 0 eV": 0.37, "−0.3 to 0 eV": 0.11, "0 to 0.3 eV": 0.33, "0 to 1.5 eV": 0.4}, "shares_at_the_fermi_level_percent": {"Ba 5d": 44, "Ge 4p": 36, "Si 3p": 7, "Ge 4s": 2, "Ag 4d": 1, "the rest": 10}, "states_at_the_fermi_level_per_eV_per_atom_of_its_element": {"Ba 5d": 0.19, "Ag 4d": 0.012, "Ge 4s": 0.008, "Ge 4p": 0.16, "Si 3p": 0.065}}, "ground_state": {"method": "r²SCAN", "program": "our DFT code", "energy_above_hull_meV_per_atom": 5, "magnetic_order": "none"}, "notes_on_the_results": {"notes": ["Within 1.5 eV of the Fermi level the density of states, per eV and atom and averaged over about 0.1 eV, is highest (0.63) at the lower end of that range. Within 1.5 eV of the Fermi level it is lowest (0.10) at −0.15 eV."]}, "run_times": {"this_property": ["Our DFT code, r²SCAN single point with density of states, 2 runs (12 atoms, 6×6×6 k-mesh, 11×11×11 k-mesh for the density of states): 43 to 50 s each on 16 vCPUs (AMD EPYC).", "Of these, the runs added for the analysis of the shells (methods run: r²SCAN) used 11 vCPU-minutes.", "Of these, the runs added for the analysis of the Fermi level (methods run: r²SCAN) used 13 vCPU-minutes.", "A calculation may also rest on runs that weren't added for it."]}}